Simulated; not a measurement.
{"formula": "TaNb(PO4)3", "space_group": "R3c", "property": "phonon spectrum", "method": {"name": "harmonic phonons by finite displacements in r²SCAN", "program": "Our DFT code for the forces and phonopy 4.13 for the interpolation, with our own scripts for the force constants and sums", "known_error": "In our tests of r²SCAN, 11 of 136 crystals with a measured structure had an imaginary mode, and in 7 crystals whose lowest mode was at 20i to 73i cm⁻¹, VASP's lay within 9 cm⁻¹ of it."}, "notes": ["The force constants are from frozen waves at 4 distinct wavevectors, on a superlattice that is at least 17 Å across.", "The LO–TO splitting is from Born charges and ε∞ found by perturbation theory in our DFT code with PBEsol+U, on the crystal as relaxed in PBEsol+U, with a U of 3.5 eV on Nb, so the longitudinal modes and the highest frequency are less sure than the rest.", "The zone's boundary is listed only where a wave doubles the cell.", "The dispersion's lines are in the reciprocal axes of the conventional cell, and run from Γ up to the wave that doubles the primitive cell. A point with * is interpolated, which is least sure for the lowest branches, and can make a real mode imaginary. At ζ = 0 the longitudinal modes have their shift for that direction. Only the lowest and the highest modes are listed, and … stands for the rest.", "A negative frequency is an imaginary one.", "Wavevectors q are in the reciprocal axes of the conventional cell.", "The values leave out spin–orbit coupling.", "The remaining notes are on the crystal's structure and ground state.", "r²SCAN can choose the wrong magnetic order, or give one to a crystal that really has none."], "caution": "Some of these results are doubtful; see the notes after them.", "values": {"has_imaginary_modes": true, "most_imaginary_frequency_cm-1": -262, "most_imaginary_at": "Γ", "highest_frequency_cm-1": 1235, "optical_frequencies_at_gamma_cm-1": [-262, -262, 51, 51, 64, 105, 105, 108, 128, 128, 128, 136, 136, 147, 147, 147, 162, 162, 164, 164, 176, 194, 197, 197, 218, 218, 235, 235, 236, 238, 247, 251, 251, 281, 281, 299, 299, 300, 306, 316, 316, 318, 354, 354, 369, 369, 369, 404, 404, 409, 410, 410, 430, 433, 433, 436, 438, 544, 544, 554, 555, 555, 566, 574, 574, 589, 589, 591, 591, 617, 617, 628, 654, 654, 656, 915, 915, 936, 936, 942, 942, 951, 964, 964, 1002, 1020, 1020, 1060, 1074, 1074, 1088, 1088, 1092, 1094, 1094, 1118, 1175, 1177, 1235], "frequencies_at_zone_boundary_cm-1": {"q = (0, 1/2, 1)": [-206, -49, 37, 56, 69, 69, 73, 82, 84, 92, 92, 97, 105, 109, 115, 122, 126, 131, 147, 155, 162, 185, 191, 191, 207, 215, 219, 222, 225, 228, 236, 242, 243, 249, 262, 265, 268, 278, 294, 299, 311, 315, 318, 322, 332, 335, 353, 358, 379, 391, 396, 398, 410, 412, 417, 422, 426, 432, 437, 438, 546, 556, 558, 562, 566, 570, 573, 575, 577, 580, 587, 587, 627, 629, 637, 643, 650, 651, 927, 934, 941, 942, 949, 951, 955, 964, 992, 1003, 1005, 1066, 1069, 1073, 1083, 1088, 1092, 1094, 1100, 1102, 1169, 1171, 1202, 1226], "q = (1/2, 0, 1/2)": [-94, -94, -64, -64, 42, 42, 76, 76, 88, 88, 99, 99, 117, 117, 137, 137, 156, 156, 169, 169, 174, 174, 184, 184, 195, 195, 211, 211, 224, 224, 236, 236, 245, 245, 250, 250, 262, 262, 281, 281, 309, 309, 320, 320, 333, 333, 357, 357, 391, 391, 405, 405, 411, 411, 419, 419, 429, 429, 439, 439, 547, 547, 561, 561, 569, 569, 571, 571, 583, 583, 589, 589, 628, 628, 636, 636, 653, 653, 933, 933, 940, 940, 954, 954, 958, 958, 1012, 1012, 1032, 1032, 1041, 1041, 1089, 1089, 1093, 1093, 1106, 1106, 1172, 1172, 1219, 1219], "q = (0, 0, 3/2)": [-79, -79, -79, -79, 60, 60, 84, 84, 84, 84, 118, 118, 122, 122, 122, 122, 145, 145, 168, 168, 168, 168, 181, 181, 209, 209, 214, 214, 214, 214, 236, 236, 236, 236, 251, 251, 289, 289, 289, 289, 304, 304, 322, 322, 322, 322, 383, 383, 383, 383, 384, 384, 422, 422, 422, 422, 424, 424, 434, 434, 559, 559, 559, 559, 561, 561, 575, 575, 575, 575, 589, 589, 636, 636, 636, 636, 649, 649, 933, 933, 933, 933, 958, 958, 958, 958, 996, 996, 1043, 1043, 1043, 1043, 1092, 1092, 1092, 1092, 1105, 1105, 1162, 1162, 1216, 1216]}, "dispersion_cm-1": {"(ζ, 0, 0)": {"ζ = 0": [-262, -261, 0, 0, 0, 51, 51, 64, 105, 108, 109, 128, 128, 129, 136, 139, 147, "…", 1118, 1175, 1177, 1214, 1235], "ζ = 3/4*": [-161, -100, -49, 41, 56, 65, 71, 72, 84, 90, 107, 109, 119, 119, 132, "…", 1109, 1166, 1170, 1206, 1225], "ζ = 3/2": [-206, -49, 37, 56, 69, 69, 73, 82, 84, 92, 92, 97, 105, 109, 115, "…", 1102, 1169, 1171, 1202, 1226]}, "(ζ, ζ, 0)": {"ζ = 0": [-262, -261, 0, 0, 0, 51, 51, 64, 105, 108, 109, 128, 128, 129, 136, 139, 147, "…", 1118, 1175, 1177, 1214, 1235], "ζ = 1/3*": [-123, -99, -32, 33, 47, 54, 69, 72, 76, 82, 89, 103, 108, 116, 128, "…", 1106, 1170, 1173, 1214, 1220], "ζ = 1/2": [-206, -49, 37, 56, 69, 69, 73, 82, 84, 92, 92, 97, 105, 109, 115, "…", 1102, 1169, 1171, 1202, 1226]}, "(0, 0, ζ)": {"ζ = 0": [-262, -262, 0, 0, 0, 51, 51, 64, 105, 105, 109, 128, 128, 128, 136, 136, 147, 147, 147, 163, 163, 164, 164, 177, "…", 1118, 1159, 1175, 1209, 1235], "ζ = 3/4*": [-205, -205, 32, 32, 41, 62, 62, 67, 99, 99, 113, 121, 121, 121, 129, 129, 140, 156, 156, 160, 167, 176, 176, "…", 1115, 1167, 1168, 1201, 1231], "ζ = 3/2": [-79, -79, -79, -79, 60, 60, 84, 84, 84, 84, 118, 118, 122, 122, 122, 122, 145, 145, 168, 168, 168, 168, 181, 181, 209, 209, 214, 214, 214, 214, 236, 236, 236, 236, 251, 251, 289, 289, 289, 289, 304, 304, 322, 322, 322, 322, "…", 1043, 1043, 1043, 1043, 1092, 1092, 1092, 1092, 1105, 1105, 1162, 1162, 1216, 1216]}}, "density_of_states": {"bin_width_cm-1": 100, "percent_of_modes": [8, 14, 14, 11, 9, 12, 6, 0, 0, 9, 10, 3, 2], "percent_imaginary": 2.6}, "mean_frequency_cm-1": null, "zero_point_energy_meV_per_atom": null, "vibrational_entropy_J_per_K_mol_atoms": null, "isochoric_heat_capacity_J_per_K_mol_atoms": null}, "structure": {"cell": {"a": 8.797, "c": 21.93}, "sites": [["Ta", "6a", 0, 0, -0.001], ["Nb", "6a", 0, 0, 0.2165], ["P", "18b", 0.0052, 0.287, 0.108], ["O", "18b", 0.021, 0.2028, 0.7663], ["O", "18b", 0.0328, 0.1969, 0.0521], ["O", "18b", 0.1521, 0.4666, 0.832], ["O", "18b", 0.1725, 0.4686, 0.1149]], "relaxed_in": "r²SCAN", "starting_structure": "a guess, made by putting other elements into another crystal's structure, and relaxing or resizing it with learned potentials"}, "ground_state": {"method": "r²SCAN", "program": "our DFT code", "energy_above_hull_meV_per_atom": 0, "magnetic_order": "ferromagnetic", "kind_of_order_is_decided_in_this_method": false}, "notes_on_the_results": {"notes": ["There are imaginary modes at 4 of the 4 wavevectors that were calculated. The lowest calculated mode is 262i cm⁻¹ at Γ. It has 98% of its kinetic energy on O. O moves furthest. So the crystal, as calculated, would distort at 0 K.", "The optical frequencies at Γ are without the shift of the longitudinal modes, which takes none above the highest.", "The sums over the modes don't count as values, since they need every mode to be real. With every imaginary mode, which is 2.6% of all, taken as a real one of the same size, the sums over the zone give a mean frequency of 491 cm⁻¹, a zero-point energy of 91.3 meV per atom, and at 298 K an entropy of 17.4 and a heat capacity of 16.2 J/(K·mol of atoms). The lowest gap in the spectrum runs from 439 to 544 cm⁻¹.", "The forces are those of its calculated ferromagnetic order at 0 K.", "The remaining notes are on the crystal's structure and ground state.", "The magnetic order is undecided, since the lowest states are too close to rank with confidence.", "The gap depends on the order: in r²SCAN and on the same k-points, another state, with opposed spins and no net moment, has a gap that is 0.10 eV wider.", "Without a U, the gap in r²SCAN of a compound with moments on an open d shell can be several times too narrow."]}, "run_times": {"this_property": ["Our DFT code, r²SCAN single point, 154 runs (spin-polarised): from 28 s (34 atoms, 128 k-points) to 8.2 min (68 atoms, 64 k-points) on 16 vCPUs, summing to 10 h.", "Our DFT code, PBEsol+U single point, 2 runs (34 atoms, 3×3×3 k-mesh, spin-polarised): 28 to 32 s each on 4 vCPUs.", "Our DFT code, PBEsol+U single point (34 atoms, 108 k-points, spin-polarised): 22 s on 16 vCPUs (AMD EPYC).", "Our DFT code, PBEsol+U search for the lowest filling of the orbitals (34 atoms, 9 k-points, spin-polarised, light settings): 4.4 min on 4 vCPUs (AMD EPYC).", "Our DFT code, PBEsol+U relaxation (34 atoms, 3×3×3 k-mesh, spin-polarised, 8 steps): 25 s on 16 vCPUs (AMD EPYC).", "Our DFT code, PBEsol+U single point with band energies, 2 runs (34 atoms, 108 k-points, spin-polarised): 28 s (bands at 15 k-points) and 41 s (bands at 36 k-points) on 16 vCPUs (AMD EPYC).", "Our DFT code, PBEsol+U DFPT permittivity and Born charges with their ground state (34 atoms, 4×4×4 k-mesh, 4×4×4 k-mesh for the field's response in a reduced basis, spin-polarised): 8.7 min on 16 vCPUs (AMD EPYC).", "phonopy, phonon spectrum and thermal properties from given force constants (34 atoms): 12 s on 4 vCPUs (AMD EPYC).", "phonopy, phonon density of states from given force constants (34 atoms): 5 s on 4 vCPUs (AMD EPYC).", "phonopy, phonon dispersion from given force constants (34 atoms): 2 s on 4 vCPUs (AMD EPYC).", "Together these used 170 vCPU-hours."]}}